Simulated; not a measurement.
{"formula": "Ba3Ho2OsO9", "space_group": "P-3m1", "property": "magnetic ground state among collinear orders", "method": {"name": "r²SCAN", "program": "our DFT code", "known_error": "On oxides and halides that come out as metals without a U in our tests, it told rightly whether a magnet has a net moment or is an antiferromagnet in 25 of 44, and gave moments to 32 of 38 that have no magnetic order. Its competing phases and elements may have used any of our builds. Put on one zero, their energies agreed within 0.13 meV per atom in nine of ten, but about one magnetic run in fifty ended in another state."}, "notes": ["The moments are spins alone, and a site's is that within a sphere whose radius is about 0.4 of its atom's shortest bond. That holds only a third to three quarters of a 4d or 5d ion's spin.", "A label such as O2 counts that element's sites, in the structure's order.", "The values with spin–orbit coupling rest on a further run, with no atom moved and the spins started along c. All the others leave it out. That run, and the one without it on the same k-points, are VASP's in r²SCAN, since our DFT code can't add it with our PAW files that hold 4f electrons in the core. VASP's hold them there too.", "The polarisation is averaged over about 0.1 eV.", "Ho is calculated as trivalent, with its 4f electrons held in the core, so their moment and levels are left out. Its PAW file is pslibrary's, regenerated with an added f projector that was set by agreement with VASP.", "Without a U, r²SCAN can turn an insulating oxide or halide with moments into a metal.", "The ground state's values with spin–orbit coupling are our DFT code's without it, plus the changes that VASP finds in r²SCAN, since our DFT code can't add it with our PAW files that hold 4f electrons in the core.", "The magnetic orders were compared without spin–orbit coupling, which is strong on Os, and can change which is lowest.", "r²SCAN can give a metal moments that are too large, or that the real one lacks, and can choose the wrong order."], "caution": "Some of these results are doubtful; see the notes after them.", "values": {"magnetic_order_without_4f_moments": "ferromagnetic", "kind_of_order_is_decided_in_this_method": false, "net_moment_without_4f_moments_μB_per_formula_unit": 2.0, "magnetisation_without_4f_moments_T": 0.1, "site_moments_without_4f_moments_μB": {"Os": 0.9, "O2": 0.07}, "spin_polarisation_at_fermi_level_percent_without_4f_moments": 100, "whole_band_gap_of_the_insulating_spin_eV": 1.69, "with_spin_orbit": {"sizes_of_spin_moments_without_4f_moments_μB": {"Os": 0.85}, "net_spin_moment_without_4f_moments_μB_per_formula_unit": 1.89}, "without_it_on_the_same_k_points": {"sizes_of_spin_moments_without_4f_moments_μB": {"Os": 0.91}, "net_spin_moment_without_4f_moments_μB_per_formula_unit": 2.0}, "list_of_orders": [{"order": "parallel spins", "energy_meV_per_magnetic_atom": 0}, {"order": "spins opposed in none of the Os–Os pairs at 6.00 Å and all at 7.32 Å", "energy_meV_per_magnetic_atom": 1.9}, {"order": "spins opposed in 1/3 of the Os–Os pairs at 6.00 Å and none at 7.32 Å", "energy_meV_per_magnetic_atom": 18.1}, {"order": "spins opposed in 2/3 of the Os–Os pairs at 6.00 Å and none at 7.32 Å", "energy_meV_per_magnetic_atom": 27}]}, "structure": {"cell": {"a": 6.004, "c": 7.325}, "sites": [["Ba", "1a", 0, 0, 0], ["Ba", "2d", "1/3", "2/3", 0.3161], ["Ho", "2d", "1/3", "2/3", 0.8284], ["Os", "1b", 0, 0, 0.5], ["O", "3e", 0.5, 0, 0], ["O", "6i", 0.1522, 0.8478, 0.6494]], "relaxed_in": "r²SCAN", "starting_structure": "a guess, made by putting other elements into another crystal's structure, and relaxing or resizing it with learned potentials"}, "ground_state": {"method": "r²SCAN", "program": "our DFT code", "energy_above_hull_meV_per_atom": 0}, "notes_on_the_results": {"notes": ["By their coarse meshes of k-points, the list's energies can be several meV off.", "The magnetic order is undecided, since the lowest states are too close to rank with confidence. One of them has opposed spins and no net moment, and the values are for another.", "This is the lowest state found from eight collinear starts. The list's distances and energies, per Os, are from rougher runs with fewer k-points, on the structure relaxed from parallel spins. With the full k-points, and relaxed only where that promised a gain, the best other state lies 2.4 meV per Os higher. The list leaves out further states, from +30 up.", "The Os ions lie on a symmetry axis and, by a rough count from the net moment, may have their d level partly filled. Uniform strains that split it led to no clearly lower state, but no run started from a Jahn–Teller distortion that alternates from ion to ion. So r²SCAN could have missed a gap that needs such a distortion, or an order of the orbitals or charges.", "The ground state's Fermi level lies about 0.5 eV above a gap of about 0.5 eV, with 2 electrons between them for every 15 atoms, and about 0.2 eV below a gap of about 0.5 eV, with 1 hole between them for every 15 atoms. It is a half-metal, with its gap in the minority spin.", "Spin–orbit coupling takes the ground state's density of states at the Fermi level from 0.38 to 0.19 per eV per atom."]}}